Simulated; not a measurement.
{"material": "I-42d AgInSe₂(101) on Pm-3m TlCl(110)", "family": "junctions of semiconductors and insulators", "design": {"substrate": "TlCl", "film": "AgInSe2", "fit": 1}, "method": "One abrupt interface between two stoichiometric slabs in vacuum, at 0 K, with the film strained to the substrate. Indices are on the axes of each space group's standard setting. Each crystal was relaxed beforehand in r²SCAN+rVV10 in VASP. The learned potential PET-MAD ranked its faces and endings, and with D3 chose the arrangement, and but for magnetic metals and some other magnets set the film's thinning and inner displacements and each slab's far face, which DFT holds as they are. r²SCAN+rVV10 in our DFT code (PAW, 480 eV, dipole correction) relaxed up to 6 Å on each side of the interface, and the same atoms of each slab alone, for up to three pairs of endings. The values are those of the pair with the highest work of separation less the cost of its two cuts, which is the potential's less what the bare slabs gain in DFT. Band edges are those of the unstrained bulk crystals in HSE06, plus any spin–orbit shift, lined up by the atoms' potentials in each slab's middle, and followed to the interface along any field there. The spin–orbit shifts of TlCl are HSE06's own, on that build. They're how far the whole zone's edges move, against the mean potential, when the coupling is turned on. The spin–orbit shifts of AgInSe₂ are from r²SCAN in VASP.", "check_against_measurements": {"summary": "The valence offsets were compared with published measurements on 103 pairs, whatever face was measured, and the conduction offsets on 40, many of them derived from measured gaps. They were 0.91 and 0.93 eV off (root mean square). Half of the valence offsets were within 0.38 eV, but 19 missed by over 1 eV, and the worst by 3.9 eV. Sorted afterwards, those with a face that is said to be made neutral by a partly filled plane, or with a warning of a field, did no better than predicting no change, and those with a gap of over 6 eV were about 1.2 eV off. The work and the dipole are unchecked. About a fifth of the library was added after this comparison: most of its magnets, ordered alloys and semimetals, every crystal of over 24 atoms, and those with Pr, Nd or a noble gas.", "properties": {"valence offset": {"bar": "missed, with a mean error in a change of 0.92 eV, against a bar of 0.35 and 1.76 for predicting no change", "least_change_taken_as_resolved": "0.95 eV"}, "conduction offset": {"bar": "missed, with a mean error in a change of 0.70 eV, against a bar of 0.35 and 1.42 for predicting no change", "least_change_taken_as_resolved": "0.95 eV"}}}, "known_limit": "Our DFT code often warns that a k-mesh, which is shifted off Γ, lacks the crystal's symmetry. For 107 bulk crystals with that warning, the HSE06 gaps were within 0.1 eV of VASP's. Its effect on the slabs is untested.", "warnings": ["Nothing tests how far the two crystals would react in time, or whether this interface could be grown. Other faces, endings or oxygen contents can give very different values."], "caution": "Some of these results are doubtful; see the notes after them.", "substrate": {"formula": "TlCl", "space_group": "Pm-3m", "lattice_lengths_A": [3.796, 3.796, 3.796], "face": "(110)", "cells_in_the_ending": 1, "outer_planes_before_relaxing": "TlCl, TlCl at 2.7 Å", "on_the_relaxed_bare_face": "each element's outermost atom lies at a depth of 0.0 Å for Tl and 0.0 Å for Cl", "hse06_gap_eV": 2.22, "r2scan_rvv10_gap_without_spin_orbit_coupling_eV": 2.37, "spin_orbit_coupling_included": true, "bare_ionisation_energy_eV": 6.01, "bare_electron_affinity_eV": 3.79}, "film": {"formula": "AgInSe2", "space_group": "I-42d", "lattice_lengths_A": [6.128, 6.128, 11.779], "face": "(101)", "cells_in_the_ending": 1, "outer_planes_before_relaxing": "Se, In at 0.7 Å, Se at 1.3 Å, In at 2.0 Å", "on_the_relaxed_bare_face": "each element's outermost atom lies at a depth of 0.0 Å for Se, 1.3 Å for In and 3.2 Å for Ag", "note": "The lattice lengths are the unstrained crystal's, and the bare levels the strained film's.", "hse06_gap_eV": 0.88, "r2scan_rvv10_gap_without_spin_orbit_coupling_eV": 0.36, "spin_orbit_coupling_included": true, "bare_ionisation_energy_eV": 5.97, "bare_electron_affinity_eV": 5.09}, "fit": "3 cells of AgInSe₂(101) on 6 of TlCl(110), with [1-3-1] along [2-21], in 122.3 Å² and 204 atoms; the film is strained by +1.2% and −1.0% in the plane and −0.2% along its normal", "values": {"valence_offset_eV": 0.98, "conduction_offset_eV": -0.35, "work_of_separation_J_per_m2": 0.38, "shortest_distance_across_A": 2.49, "interface_dipole_eV": 0.94, "alignment": "straddling (type I), with the lower conduction edge in AgInSe₂ and the higher valence edge in AgInSe₂"}, "standard_errors": {}, "definitions": {"valence_offset_eV": "The film's valence edge less the substrate's.", "conduction_offset_eV": "The film's conduction edge less the substrate's.", "work_of_separation_J_per_m2": "The energy to part the interface into two relaxed slabs, with the film still strained.", "shortest_distance_across_A": "The shortest distance between an atom of the substrate and one of the film.", "interface_dipole_eV": "How far joining raises the film's levels against the substrate's, from where a common vacuum level puts them."}, "search": ["the learned potential PET-MAD, with D3's dispersion, relaxed 32 placings of 2 pairs of endings, and has a work of separation of 0.37 J/m² for this one", "TlCl ends, before relaxing and in one cell of its face, in TlCl, TlCl at 2.7 Å", "AgInSe₂ ends, before relaxing and in one cell of its face, in Se, In at 0.7 Å, Se at 1.3 Å, In at 2.0 Å"], "other_endings": ["in the same DFT with AgInSe₂ ending in Ag, Se at 0.7 Å, Ag at 1.4 Å, Se at 2.1 Å, which ranks 0.09 J/m² behind: valence offset +0.65 eV, conduction offset −0.69 eV, dipole +0.48 eV and work of separation 0.29 J/m², with a bare ionisation energy of 5.85 eV for AgInSe₂ and Ag–Cl nearest across (its joined cell's furthest atom, of Ag, moved 1.15 Å)"], "bonding": "shortest distance across 2.49 Å (In–Cl, the film's atom first); contacts within 1.17 times their covalent radii and 0.7 Å of both atoms' shortest: In–Cl 1.6 per nm² at 2.49–2.52 Å", "structure": {"cell_A": [[3.796, 10.737, 0.0], [-11.389, 0.0, 0.0], [0.0, 0.0, 60.48]], "symbols": "Tl Cl Tl Cl Tl Cl Tl Cl Tl Cl Tl Cl Tl Cl Tl Cl Tl Cl Tl Cl Tl Cl Tl Cl Tl Cl Tl Cl Tl Cl Tl Cl Tl Cl Tl Cl Tl Cl Tl Cl Tl Cl Tl Cl Tl Cl Tl Cl Tl Cl Tl Cl Tl Cl Tl Cl Tl Cl Tl Cl Tl Cl Tl Cl Tl Cl Tl Cl Tl Cl Tl Cl Tl Cl Tl Cl Tl Cl Tl Cl Tl Cl Tl Cl Ag Se Ag Se In Se In Se Ag Se Ag Se In Se In Se Ag Se Ag Se In Se In Se Ag Se Ag Se In Se In Se Ag Se Ag Se In Se In Se Ag Se Ag Se In Se In Se Ag Se Ag Se In Se In Se Ag Se Ag Se In Se In Se Ag Se Ag Se In Se In Se Ag Se Ag Se In Se In Se Ag Se Ag Se In Se In Se Ag Se Ag Se In Se In Se Ag Se Ag Se In Se In Se Ag Se Ag Se In Se In Se Ag Se Ag Se In Se In Se", "substrate_atoms": 84, "positions_from_the_learned_potential_A": [[-3.81, 10.74, 7.83], [-5.7, 2.69, 7.9], [-7.59, 2.68, 10.51], [-5.7, 0.0, 10.46], [-7.59, 0.0, 13.27], [-5.69, 2.68, 13.27], [-7.59, 2.68, 15.95], [-5.69, 0.0, 15.95], [-7.59, 0.0, 18.63], [-5.69, 2.68, 18.63], [-7.52, 2.56, 21.4], [-1.86, 10.69, 21.43], [-3.53, 10.19, 24.38], [-5.62, 2.81, 23.87], [-7.6, 5.37, 7.83], [-5.7, 8.06, 7.9], [-7.59, 8.05, 10.51], [-5.7, 5.37, 10.46], [-7.59, 5.37, 13.27], [-5.69, 8.05, 13.27], [-7.59, 8.05, 15.95], [-5.69, 5.37, 15.95], [-7.59, 5.37, 18.63], [-5.69, 8.05, 18.63], [-7.5, 8.12, 21.32], [-5.69, 5.39, 21.34], [-7.49, 5.33, 24.08], [-5.74, 8.03, 23.89], [-0.01, 10.74, 7.83], [-1.91, 2.69, 7.9], [-3.79, 2.68, 10.51], [-1.9, 0.0, 10.46], [-3.8, 0.0, 13.27], [-1.9, 2.68, 13.27], [-3.8, 2.68, 15.95], [-1.9, 0.0, 15.95], [-3.8, 0.0, 18.63], [-1.9, 2.68, 18.63], [-3.81, 2.79, 21.27], [1.98, 10.71, 21.5], [-3.74, 0.42, 24.03], [-1.88, 2.91, 23.74], [-3.81, 5.37, 7.83], [-1.91, 8.06, 7.9], [-3.79, 8.05, 10.51], [-1.9, 5.37, 10.46], [-3.8, 5.37, 13.27], [-1.9, 8.05, 13.27], [-3.8, 8.05, 15.95], [-1.9, 5.37, 15.95], [-3.8, 5.37, 18.63], [-1.9, 8.05, 18.63], [-3.77, 7.99, 21.34], [-1.93, 5.37, 21.18], [-3.79, 5.38, 24.32], [-1.65, 7.58, 24.06], [3.79, 10.74, 7.83], [-9.5, 2.69, 7.9], [0.0, 2.68, 10.51], [-9.49, 0.0, 10.46], [0.0, 0.0, 13.27], [-9.49, 2.68, 13.27], [-0.0, 2.68, 15.95], [-9.49, 0.0, 15.95], [0.0, 0.0, 18.63], [-9.49, 2.68, 18.63], [-0.04, 2.73, 21.23], [-9.45, 0.02, 21.38], [-11.19, 0.22, 24.26], [-8.7, 2.45, 25.25], [-0.01, 5.37, 7.83], [1.89, 8.06, 7.9], [0.0, 8.05, 10.51], [1.9, 5.37, 10.46], [-0.0, 5.37, 13.27], [1.9, 8.05, 13.27], [0.0, 8.05, 15.95], [1.9, 5.37, 15.95], [-0.0, 5.37, 18.63], [1.9, 8.05, 18.63], [0.01, 7.96, 21.48], [1.86, 5.31, 21.51], [0.2, 5.01, 24.68], [2.01, 8.79, 25.33], [-0.22, 4.72, 51.96], [-7.65, 1.27, 52.65], [-7.03, 3.31, 51.21], [-9.36, 4.71, 50.88], [-8.11, 0.15, 50.39], [-10.5, 0.86, 49.57], [0.89, 3.4, 48.93], [-7.85, 7.66, 48.29], [-6.46, 3.04, 47.58], [-8.91, 3.74, 46.9], [-8.75, 6.29, 46.22], [-6.13, 10.61, 45.52], [-9.8, 2.38, 44.87], [-7.13, 6.72, 44.19], [-5.78, 2.07, 43.51], [-8.19, 2.79, 42.86], [-8.08, 5.33, 42.16], [-5.47, 9.61, 41.48], [-9.1, 1.42, 40.8], [-6.48, 5.73, 40.1], [-0.02, 4.67, 39.44], [-7.48, 1.85, 38.76], [-7.39, 4.36, 38.09], [1.58, 5.07, 37.44], [-8.43, 0.46, 36.73], [-10.88, 1.16, 36.06], [0.67, 3.7, 35.38], [-6.83, 0.86, 34.67], [-6.7, 3.38, 34.02], [-9.09, 4.14, 33.34], [-9.01, 6.64, 32.67], [-10.16, 0.2, 32.02], [-10.08, 2.75, 31.33], [-7.45, 7.06, 30.64], [-5.83, 2.48, 29.83], [-8.37, 3.18, 29.36], [-8.38, 5.69, 28.61], [-5.56, 9.97, 27.6], [-9.55, 1.82, 27.54], [-6.52, 6.35, 26.95], [-5.28, 1.14, 51.96], [2.48, 8.43, 52.65], [3.09, 10.46, 51.21], [-3.04, 1.13, 50.88], [2.01, 7.31, 50.39], [-0.38, 8.02, 49.57], [-0.38, 10.55, 48.93], [-1.52, 4.08, 48.29], [-7.73, 10.2, 47.58], [-2.59, 0.16, 46.9], [-2.42, 2.71, 46.22], [0.2, 7.03, 45.52], [0.33, 9.54, 44.87], [-0.8, 3.14, 44.19], [-7.04, 9.23, 43.51], [1.93, 9.94, 42.86], [-1.75, 1.75, 42.16], [0.86, 6.03, 41.48], [1.02, 8.57, 40.8], [-0.15, 2.16, 40.1], [-5.09, 1.09, 39.44], [2.65, 9.01, 38.76], [-1.07, 0.78, 38.09], [-3.48, 1.49, 37.44], [1.69, 7.61, 36.73], [-0.76, 8.31, 36.06], [-4.39, 0.12, 35.38], [-8.1, 8.02, 34.67], [3.42, 10.54, 34.02], [-2.77, 0.56, 33.34], [-2.68, 3.07, 32.67], [-0.03, 7.36, 32.02], [0.07, 9.92, 31.27], [-1.17, 3.35, 30.61], [-6.96, 9.58, 29.8], [1.83, 10.16, 29.31], [-2.11, 1.94, 28.64], [0.63, 6.23, 27.75], [0.67, 8.8, 27.42], [-0.49, 2.42, 26.72], [-6.54, 8.29, 51.96], [-2.58, 4.85, 52.65], [-1.97, 6.88, 51.21], [-4.3, 8.29, 50.88], [-3.05, 3.73, 50.39], [-5.44, 4.44, 49.57], [-5.44, 6.97, 48.93], [-6.58, 0.5, 48.29], [-1.4, 6.62, 47.58], [-3.85, 7.32, 46.9], [-3.69, 9.87, 46.22], [-4.86, 3.45, 45.52], [-4.73, 5.96, 44.87], [-2.06, 10.3, 44.19], [-0.71, 5.65, 43.51], [-3.13, 6.36, 42.86], [-3.02, 8.91, 42.16], [-4.2, 2.45, 41.48], [-4.04, 4.99, 40.8], [-1.42, 9.31, 40.1], [-6.35, 8.25, 39.44], [-2.42, 5.43, 38.76], [-2.33, 7.94, 38.09], [-4.74, 8.65, 37.44], [-3.37, 4.03, 36.73], [-5.82, 4.74, 36.06], [-5.66, 7.28, 35.38], [-1.77, 4.44, 34.67], [-1.64, 6.96, 34.02], [-4.03, 7.72, 33.34], [-3.95, 10.22, 32.67], [-5.1, 3.78, 32.02], [-4.95, 6.32, 31.19], [-2.38, 10.69, 30.67], [-0.63, 5.83, 30.0], [-3.07, 6.86, 29.39], [-3.24, 9.38, 28.6], [-4.38, 2.78, 27.67], [-4.66, 5.24, 28.25], [-1.46, 10.11, 26.87]], "relaxed_positions_A": [[-3.81, 10.74, 7.83], [-5.7, 2.69, 7.9], [-7.59, 2.68, 10.51], [-5.7, 0.0, 10.46], [-7.59, 0.0, 13.27], [-5.69, 2.68, 13.27], [-7.59, 2.68, 15.95], [-5.69, 0.0, 15.95], [-7.59, 0.0, 18.63], [-5.69, 2.68, 18.63], [-7.52, 2.56, 21.39], [-1.86, 10.68, 21.43], [-3.53, 10.16, 24.34], [-5.59, 2.83, 23.86], [-7.6, 5.37, 7.83], [-5.7, 8.06, 7.9], [-7.59, 8.05, 10.51], [-5.7, 5.37, 10.46], [-7.59, 5.37, 13.27], [-5.69, 8.05, 13.27], [-7.59, 8.05, 15.95], [-5.69, 5.37, 15.95], [-7.59, 5.37, 18.63], [-5.69, 8.05, 18.63], [-7.54, 8.1, 21.33], [-5.67, 5.39, 21.33], [-7.42, 5.29, 24.05], [-5.72, 8.03, 23.88], [-0.01, 10.74, 7.83], [-1.91, 2.69, 7.9], [-3.79, 2.68, 10.51], [-1.9, 0.0, 10.46], [-3.8, 0.0, 13.27], [-1.9, 2.68, 13.27], [-3.8, 2.68, 15.95], [-1.9, 0.0, 15.95], [-3.8, 0.0, 18.63], [-1.9, 2.68, 18.63], [-3.8, 2.76, 21.25], [1.96, 10.68, 21.51], [-3.75, 0.4, 24.0], [-1.9, 2.92, 23.72], [-3.81, 5.37, 7.83], [-1.91, 8.06, 7.9], [-3.79, 8.05, 10.51], [-1.9, 5.37, 10.46], [-3.8, 5.37, 13.27], [-1.9, 8.05, 13.27], [-3.8, 8.05, 15.95], [-1.9, 5.37, 15.95], [-3.8, 5.37, 18.63], [-1.9, 8.05, 18.63], [-3.77, 8.04, 21.32], [-1.93, 5.38, 21.21], [-3.78, 5.39, 24.03], [-1.64, 7.6, 24.01], [3.79, 10.74, 7.83], [-9.5, 2.69, 7.9], [0.0, 2.68, 10.51], [-9.49, 0.0, 10.46], [0.0, 0.0, 13.27], [-9.49, 2.68, 13.27], [0.0, 2.68, 15.95], [-9.49, 0.0, 15.95], [0.0, 0.0, 18.63], [-9.49, 2.68, 18.63], [-0.03, 2.72, 21.22], [-9.45, 0.04, 21.38], [-11.18, 0.23, 24.24], [-8.71, 2.44, 25.2], [-0.01, 5.37, 7.83], [1.89, 8.06, 7.9], [0.0, 8.05, 10.51], [1.9, 5.37, 10.46], [0.0, 5.37, 13.27], [1.9, 8.05, 13.27], [0.0, 8.05, 15.95], [1.9, 5.37, 15.95], [0.0, 5.37, 18.63], [1.9, 8.05, 18.63], [-0.05, 7.94, 21.41], [1.84, 5.34, 21.54], [0.17, 5.05, 24.57], [2.03, 8.81, 25.31], [-0.25, 4.73, 51.94], [-7.67, 1.29, 52.63], [-7.06, 3.32, 51.2], [-9.39, 4.72, 50.87], [-8.14, 0.17, 50.38], [-10.53, 0.88, 49.55], [0.86, 3.41, 48.91], [-7.88, 7.67, 48.27], [-6.49, 3.05, 47.57], [-8.94, 3.76, 46.89], [-8.78, 6.3, 46.21], [-6.16, 10.62, 45.51], [-9.82, 2.4, 44.85], [-7.15, 6.73, 44.17], [-5.8, 2.09, 43.5], [-8.22, 2.8, 42.85], [-8.11, 5.34, 42.14], [-5.5, 9.62, 41.46], [-9.13, 1.43, 40.79], [-6.51, 5.75, 40.08], [-0.05, 4.68, 39.43], [-7.51, 1.86, 38.75], [-7.42, 4.37, 38.08], [1.55, 5.09, 37.43], [-8.46, 0.47, 36.72], [-10.91, 1.17, 36.04], [0.64, 3.72, 35.36], [-6.86, 0.88, 34.66], [-6.73, 3.39, 34.01], [-9.12, 4.15, 33.33], [-9.04, 6.66, 32.65], [-10.19, 0.22, 32.0], [-10.09, 2.77, 31.29], [-7.46, 7.05, 30.63], [-5.84, 2.43, 29.84], [-8.36, 3.19, 29.33], [-8.37, 5.7, 28.58], [-5.57, 9.97, 27.59], [-9.54, 1.82, 27.5], [-6.53, 6.37, 26.9], [-5.31, 1.15, 51.94], [2.45, 8.44, 52.63], [3.06, 10.48, 51.2], [-3.07, 1.15, 50.87], [1.99, 7.32, 50.38], [-0.4, 8.04, 49.55], [-0.4, 10.57, 48.91], [-1.55, 4.09, 48.27], [-7.76, 10.21, 47.57], [-2.61, 0.18, 46.89], [-2.45, 2.72, 46.21], [0.17, 7.04, 45.51], [0.3, 9.56, 44.85], [-0.83, 3.16, 44.17], [-7.07, 9.24, 43.5], [1.91, 9.96, 42.85], [-1.78, 1.76, 42.14], [0.83, 6.04, 41.46], [0.99, 8.59, 40.79], [-0.18, 2.17, 40.08], [-5.11, 1.11, 39.43], [2.62, 9.02, 38.75], [-1.09, 0.79, 38.08], [-3.51, 1.51, 37.43], [1.66, 7.63, 36.72], [-0.79, 8.33, 36.04], [-4.42, 0.14, 35.36], [-8.12, 8.04, 34.66], [3.39, 10.55, 34.01], [-2.8, 0.57, 33.33], [-2.71, 3.08, 32.65], [-0.06, 7.38, 32.0], [0.07, 9.94, 31.25], [-1.18, 3.36, 30.61], [-6.97, 9.57, 29.78], [1.82, 10.16, 29.29], [-2.11, 1.94, 28.62], [0.63, 6.23, 27.72], [0.67, 8.8, 27.39], [-0.49, 2.45, 26.71], [-6.57, 8.31, 51.94], [-2.61, 4.87, 52.63], [-2.0, 6.9, 51.2], [-4.33, 8.3, 50.87], [-3.08, 3.75, 50.38], [-5.47, 4.46, 49.55], [-5.47, 6.99, 48.91], [-6.61, 0.51, 48.27], [-1.43, 6.63, 47.57], [-3.88, 7.33, 46.89], [-3.72, 9.88, 46.21], [-4.89, 3.46, 45.51], [-4.76, 5.98, 44.85], [-2.09, 10.31, 44.17], [-0.74, 5.66, 43.5], [-3.16, 6.38, 42.85], [-3.05, 8.92, 42.14], [-4.23, 2.46, 41.46], [-4.07, 5.01, 40.79], [-1.45, 9.33, 40.08], [-6.38, 8.26, 39.43], [-2.44, 5.44, 38.75], [-2.36, 7.95, 38.08], [-4.77, 8.67, 37.43], [-3.4, 4.05, 36.72], [-5.85, 4.75, 36.04], [-5.69, 7.3, 35.36], [-1.8, 4.46, 34.66], [-1.67, 6.97, 34.01], [-4.06, 7.73, 33.33], [-3.98, 10.24, 32.65], [-5.12, 3.8, 32.0], [-4.95, 6.35, 31.19], [-2.4, 10.67, 30.66], [-0.61, 5.83, 29.97], [-3.08, 6.84, 29.37], [-3.25, 9.36, 28.57], [-4.41, 2.77, 27.68], [-4.65, 5.24, 28.16], [-1.48, 10.09, 26.85]], "largest_force_eV_per_A": 0.064}, "notes_on_the_results": {"warnings": ["The joined cell has rearranged, moving an atom of Cl in TlCl by 1.5 Å, and another search could end elsewhere.", "The comparison with measurements had no search of the whole zone, and took every spin–orbit shift from r²SCAN, so it doesn't test how the edges of TlCl are found here."]}, "run_times": ["structure search with the learned potential PET-MAD and D3 (204 atoms): 326 s on 16 vCPUs (AMD EPYC).", "r²SCAN+rVV10 potentials and edges of a bulk crystal in our DFT code, 2 runs (2 to 8 atoms): 4 to 7 s each on 16 vCPUs (AMD EPYC).", "HSE06 band edges of a bulk crystal in our DFT code, 2 runs (2 to 8 atoms): 4 to 14 s each on 16 vCPUs (AMD EPYC).", "r²SCAN+rVV10 relaxation of a slab in our DFT code, 5 runs (84 to 204 atoms): 57 to 588 s each on 16 vCPUs (AMD EPYC, Intel Xeon).", "r²SCAN+rVV10 single point of a slab in our DFT code, 5 runs (84 to 204 atoms): 26 to 319 s each on 16 vCPUs (AMD EPYC).", "HSE06 band edges of TlCl, at listed points and over the zone, in our DFT code (2 atoms): 6 s on 16 vCPUs (AMD EPYC).", "HSE06 band edges of TlCl over the zone, without and with spin–orbit coupling, each started from r²SCAN, in our DFT code (2 atoms): 19 s on 16 vCPUs (Intel Xeon).", "HSE06 band edges of AgInSe₂, at listed points and over the zone, in our DFT code (8 atoms): 24 s on 16 vCPUs (AMD EPYC)."]}